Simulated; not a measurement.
{"material": "Pnma YFeO₃(001) on F-43m AlP(110)", "family": "junctions of semiconductors and insulators", "design": {"substrate": "AlP", "film": "YFeO3", "fit": 1}, "method": "One abrupt interface between two stoichiometric slabs in vacuum, at 0 K, with the film strained to the substrate. Indices are on the axes of each space group's standard setting. Each crystal was relaxed beforehand in r²SCAN+rVV10 in VASP. The learned potential PET-MAD ranked its faces and endings, and with D3 chose the arrangement, and but for magnetic metals and some other magnets set the film's thinning and inner displacements and each slab's far face, which DFT holds as they are. r²SCAN+rVV10 in our DFT code (PAW, 480 eV, dipole correction) relaxed up to 6 Å on each side of the interface, and the same atoms of each slab alone, for up to three pairs of endings. The values are those of the pair with the highest work of separation less the cost of its two cuts, which is the potential's less what the bare slabs gain in DFT. Band edges are those of the unstrained bulk crystals in HSE06, plus any spin–orbit shift from r²SCAN in VASP, lined up by the atoms' potentials in each slab's middle, and followed to the interface along any field there.", "check_against_measurements": {"summary": "The valence offsets were compared with published measurements on 103 pairs, whatever face was measured, and the conduction offsets on 40, many of them derived from measured gaps. They were 0.91 and 0.93 eV off (root mean square). Half of the valence offsets were within 0.38 eV, but 19 missed by over 1 eV, and the worst by 3.9 eV. Sorted afterwards, those with a face that is said to be made neutral by a partly filled plane, or with a warning of a field, did no better than predicting no change, and those with a gap of over 6 eV were about 1.2 eV off. The work and the dipole are unchecked. About a fifth of the library was added after this comparison: most of its magnets, ordered alloys and semimetals, every crystal of over 24 atoms, and those with Pr, Nd or a noble gas.", "properties": {"valence offset": {"bar": "missed, with a mean error in a change of 0.92 eV, against a bar of 0.35 and 1.76 for predicting no change", "least_change_taken_as_resolved": "0.95 eV"}, "conduction offset": {"bar": "missed, with a mean error in a change of 0.70 eV, against a bar of 0.35 and 1.42 for predicting no change", "least_change_taken_as_resolved": "0.95 eV"}}}, "known_limit": "Our DFT code often warns that a k-mesh, which is shifted off Γ, lacks the crystal's symmetry. For 107 bulk crystals with that warning, the HSE06 gaps were within 0.1 eV of VASP's. Its effect on the slabs is untested.", "warnings": ["HSE06 can miss a magnet's gap by over 1 eV. It makes those of iron(III)'s and chromium(III)'s oxides too wide, and those of manganese(II)'s compounds too narrow.", "Nothing tests how far the two crystals would react in time, or whether this interface could be grown. Other faces, endings or oxygen contents can give very different values."], "substrate": {"formula": "AlP", "space_group": "F-43m", "lattice_lengths_A": [5.464, 5.464, 5.464], "face": "(110)", "cells_in_the_ending": 1, "outer_planes_before_relaxing": "AlP, AlP at 1.9 Å", "on_the_relaxed_bare_face": "each element's outermost atom lies at a depth of 0.0 Å for P and 0.6 Å for Al", "hse06_gap_eV": 2.27, "r2scan_rvv10_gap_without_spin_orbit_coupling_eV": 1.86, "spin_orbit_coupling_included": false, "bare_ionisation_energy_eV": 6.28, "bare_electron_affinity_eV": 4.02}, "film": {"formula": "YFeO3", "space_group": "Pnma", "lattice_lengths_A": [5.588, 7.568, 5.253], "face": "(001)", "cells_in_the_ending": 1, "outer_planes_before_relaxing": "O₂, O at 0.4 Å, Y₂Fe₂ at 1.0 Å, O at 1.6 Å", "on_the_relaxed_bare_face": "each element's outermost atom lies at a depth of 0.0 Å for O, 0.8 Å for Y and 0.9 Å for Fe", "space_group_note": "The group is that without the spins. The cell was relaxed in a magnetic order of lower symmetry.", "note": "The lattice lengths are the unstrained crystal's, and the bare levels the strained film's.", "hse06_gap_eV": 3.63, "r2scan_rvv10_gap_without_spin_orbit_coupling_eV": 1.64, "spin_orbit_coupling_included": false, "bare_ionisation_energy_eV": 6.5, "bare_electron_affinity_eV": 2.87}, "fit": "1 cell of YFeO₃(001) on 2 of AlP(110), with [100] along [001], in 42.2 Å² and 130 atoms; the film is strained by +2.1% and −2.2% in the plane and +0.1% along its normal", "values": {"valence_offset_eV": -1.9, "conduction_offset_eV": -0.53, "work_of_separation_J_per_m2": 2.0, "shortest_distance_across_A": 1.8, "interface_dipole_eV": -1.68, "alignment": "staggered (type II), with the lower conduction edge in YFeO₃ and the higher valence edge in AlP"}, "standard_errors": {}, "definitions": {"valence_offset_eV": "The film's valence edge less the substrate's.", "conduction_offset_eV": "The film's conduction edge less the substrate's.", "work_of_separation_J_per_m2": "The energy to part the interface into two relaxed slabs, with the film still strained.", "shortest_distance_across_A": "The shortest distance between an atom of the substrate and one of the film.", "interface_dipole_eV": "How far joining raises the film's levels against the substrate's, from where a common vacuum level puts them."}, "search": ["the learned potential PET-MAD, with D3's dispersion, relaxed 32 placings, and has a work of separation of 2.06 J/m² for this one", "AlP ends, before relaxing and in one cell of its face, in AlP, AlP at 1.9 Å", "YFeO₃ ends, before relaxing and in one cell of its face, in O₂, O at 0.4 Å, Y₂Fe₂ at 1.0 Å, O at 1.6 Å", "the potential has no spin, and was given Ga in place of Fe"], "other_endings": [], "bonding": "shortest distance across 1.80 Å (O–Al, the film's atom first); contacts within 1.17 times their covalent radii and 0.7 Å of both atoms' shortest: O–Al 4.7 per nm² at 1.80 Å, Y–P 4.7 per nm² at 2.75–2.77 Å", "magnetism": ["bulk YFeO₃ is antiferromagnetic, with 4.0 µB on Fe, which came lowest from 4 collinear starts in VASP's r²SCAN before it was relaxed, by 82 meV for each magnetic atom; longer and non-collinear orders weren't tried, and the real crystal's may differ", "in our DFT code's spheres, which differ from VASP's, its magnetic atoms nearest the interface have 3.7 µB on Fe, against 3.6 µB on Fe at the bare face; inside the slab they have 3.8 µB on Fe", "YFeO₃'s cells are counted as magnetic ones, and its slab's moments needn't cancel", "YFeO₃'s edges leave out spin–orbit coupling", "with spins started as in the bulk, the joined cell has 0.0 µB, and its parts 0.0"], "moments_of_the_structures_atoms_bohr_magnetons": [-0.0, 0.0, 0.0, 0.0, -0.0, 0.0, 0.0, 0.0, -0.0, 0.0, 0.0, 0.0, -0.0, 0.0, -0.0, 0.0, 0.0, -0.0, 0.0, 0.0, -0.0, -0.0, -0.0, 0.0, -0.0, -0.0, -0.0, 0.0, -0.0, -0.0, -0.0, 0.0, 0.0, -0.0, 0.0, 0.0, 0.0, 0.0, -0.0, 0.0, -0.17, 0.17, -0.0, 0.0, 3.62, -3.62, -0.0, 0.0, 0.03, -0.03, -0.06, 0.06, 0.0, 0.0, -3.74, 3.74, 0.0, 0.0, -0.0, 0.0, -0.0, -0.0, 0.0, -0.0, 3.78, -3.78, -0.0, 0.0, 0.0, -0.01, -0.0, 0.01, -0.0, 0.0, -3.79, 3.78, 0.0, -0.0, -0.0, 0.01, 0.0, -0.01, 0.0, -0.0, 3.79, -3.78, -0.0, 0.0, 0.0, -0.01, -0.0, 0.01, -0.0, 0.0, -3.79, 3.78, 0.0, -0.0, -0.0, 0.01, 0.0, -0.01, 0.0, -0.0, 3.78, -3.78, -0.0, 0.0, 0.01, -0.01, 0.0, -0.01, 0.0, -0.0, -3.76, 3.76, 0.0, 0.0, -0.06, 0.06, -0.0, 0.0, -0.0, 0.0, 3.7, -3.7, 0.0, -0.0, -0.1, 0.1], "structure": {"cell_A": [[0.0, 5.464, 0.0], [-7.727, 0.0, 0.0], [0.0, 0.0, 56.0]], "symbols": "Al P Al P Al P Al P Al P Al P Al P Al P Al P Al P Al P Al P Al P Al P Al P Al P Al P Al P Al P Al P O O O Y Fe Fe Y O O O O O O Y Fe Fe Y O O O O O O Y Fe Fe Y O O O O O O Y Fe Fe Y O O O O O O Y Fe Fe Y O O O O O O Y Fe Fe Y O O O O O O Y Fe Fe Y O O O O O O Y Fe Fe Y O O O O O O Y Fe Fe Y O O O", "substrate_atoms": 40, "positions_from_the_learned_potential_A": [[-1.94, 2.33, 7.62], [-3.87, 1.22, 7.01], [-3.86, 0.0, 9.04], [-1.93, 4.1, 9.13], [-1.93, 2.72, 11.07], [-3.86, 1.34, 11.03], [-3.86, 0.0, 12.98], [-1.93, 4.1, 12.98], [-1.93, 2.73, 14.91], [-3.86, 1.37, 14.91], [-3.86, 0.0, 16.84], [-1.93, 4.1, 16.84], [-1.93, 2.73, 18.77], [-3.86, 1.37, 18.77], [-3.84, 5.46, 20.7], [-1.93, 4.08, 20.71], [-1.93, 2.75, 22.68], [-3.86, 1.38, 22.61], [-3.94, 5.39, 24.46], [-1.93, 4.15, 24.56], [-5.8, 2.33, 7.62], [-0.0, 1.22, 7.01], [-0.0, 0.0, 9.04], [-5.8, 4.1, 9.13], [-5.79, 2.72, 11.07], [-7.73, 1.34, 11.03], [0.0, 0.0, 12.98], [-5.8, 4.1, 12.98], [-5.8, 2.73, 14.91], [0.0, 1.37, 14.91], [0.0, 0.0, 16.84], [-5.8, 4.1, 16.84], [-5.8, 2.73, 18.77], [0.0, 1.37, 18.77], [-0.02, 5.46, 20.7], [-5.79, 4.12, 20.67], [-5.79, 2.7, 22.56], [-0.0, 1.38, 22.62], [-7.64, 5.39, 24.46], [-5.79, 3.93, 24.49], [-0.16, 3.88, 48.99], [-3.67, 3.88, 48.98], [-5.78, 2.21, 48.51], [-1.91, 4.94, 48.22], [-3.88, 2.24, 48.06], [-7.68, 2.23, 48.06], [-5.78, 4.48, 48.18], [-1.92, 1.78, 47.87], [-7.32, 0.48, 47.15], [-4.25, 0.48, 47.14], [-7.35, 3.16, 46.42], [-4.21, 3.16, 46.41], [-1.92, 4.6, 46.07], [-5.78, 1.73, 45.67], [-3.86, 4.84, 45.52], [-7.71, 4.84, 45.52], [-1.92, 2.42, 45.42], [-5.79, 5.03, 44.98], [-0.45, 0.98, 44.48], [-3.4, 0.99, 44.48], [-0.42, 3.71, 43.93], [-3.42, 3.75, 43.92], [-5.78, 2.27, 43.47], [-1.92, 5.16, 43.0], [-3.86, 2.08, 42.9], [-7.72, 2.08, 42.9], [-5.79, 4.46, 42.81], [-1.93, 1.89, 42.33], [-7.29, 0.45, 41.88], [-4.29, 0.41, 41.89], [-7.29, 3.18, 41.3], [-4.29, 3.15, 41.29], [-1.93, 4.62, 40.84], [-5.79, 1.73, 40.37], [-3.86, 4.81, 40.28], [-7.72, 4.81, 40.28], [-1.92, 2.43, 40.18], [-5.78, 5.0, 39.71], [-0.42, 0.98, 39.25], [-3.42, 1.02, 39.26], [-0.42, 3.71, 38.67], [-3.42, 3.75, 38.66], [-5.78, 2.27, 38.21], [-1.92, 5.16, 37.74], [-3.86, 2.08, 37.65], [-7.72, 2.08, 37.64], [-5.79, 4.46, 37.55], [-1.93, 1.89, 37.08], [-7.29, 0.45, 36.62], [-4.29, 0.41, 36.63], [-7.29, 3.18, 36.04], [-4.29, 3.15, 36.03], [-1.93, 4.62, 35.58], [-5.79, 1.73, 35.11], [-3.86, 4.81, 35.02], [-7.72, 4.81, 35.02], [-1.92, 2.43, 34.92], [-5.78, 5.0, 34.45], [-0.42, 0.98, 33.99], [-3.42, 1.02, 34.0], [-0.42, 3.71, 33.41], [-3.42, 3.75, 33.4], [-5.78, 2.27, 32.95], [-1.92, 5.16, 32.48], [-3.86, 2.08, 32.39], [-7.72, 2.08, 32.39], [-5.79, 4.46, 32.29], [-1.93, 1.89, 31.82], [-7.31, 0.42, 31.41], [-4.27, 0.42, 31.41], [-7.31, 3.17, 30.79], [-4.27, 3.17, 30.78], [-1.93, 4.61, 30.22], [-5.79, 1.74, 29.89], [-3.87, 4.82, 29.8], [-7.72, 4.82, 29.8], [-1.93, 2.39, 29.64], [-5.79, 4.99, 29.33], [-0.25, 1.06, 28.88], [-3.6, 1.05, 28.87], [-0.28, 3.85, 28.03], [-3.58, 3.85, 28.03], [-5.79, 2.36, 27.63], [-1.93, 5.15, 27.13], [-3.86, 2.08, 27.25], [-7.73, 2.08, 27.25], [-5.79, 4.67, 27.16], [-1.93, 1.91, 27.08], [-7.48, 0.55, 26.15], [-4.11, 0.55, 26.15]], "relaxed_positions_A": [[-1.94, 2.33, 7.62], [-3.87, 1.22, 7.01], [-3.86, 0.0, 9.04], [-1.93, 4.1, 9.13], [-1.93, 2.72, 11.07], [-3.86, 1.34, 11.03], [-3.86, 0.0, 12.98], [-1.93, 4.1, 12.98], [-1.93, 2.73, 14.91], [-3.86, 1.37, 14.91], [-3.86, 0.0, 16.84], [-1.93, 4.1, 16.84], [-1.93, 2.73, 18.77], [-3.86, 1.37, 18.77], [-3.85, 5.45, 20.7], [-1.93, 4.07, 20.71], [-1.93, 2.72, 22.66], [-3.86, 1.35, 22.63], [-3.94, 5.35, 24.47], [-1.93, 4.09, 24.57], [-5.8, 2.33, 7.62], [-0.0, 1.22, 7.01], [-0.0, 0.0, 9.04], [-5.8, 4.1, 9.13], [-5.79, 2.72, 11.07], [-7.73, 1.34, 11.03], [0.0, 0.0, 12.98], [-5.8, 4.1, 12.98], [-5.8, 2.73, 14.91], [0.0, 1.37, 14.91], [0.0, 0.0, 16.84], [-5.8, 4.1, 16.84], [-5.8, 2.73, 18.77], [0.0, 1.37, 18.77], [-0.02, 5.45, 20.7], [-5.79, 4.11, 20.68], [-5.79, 2.68, 22.54], [-0.0, 1.35, 22.63], [-7.64, 5.35, 24.47], [-5.79, 3.88, 24.51], [-0.16, 3.9, 49.01], [-3.67, 3.91, 49.0], [-5.78, 2.24, 48.53], [-1.92, 4.96, 48.24], [-3.88, 2.26, 48.08], [-7.68, 2.26, 48.09], [-5.78, 4.51, 48.21], [-1.92, 1.8, 47.89], [-7.32, 0.5, 47.17], [-4.25, 0.5, 47.16], [-7.35, 3.18, 46.44], [-4.21, 3.18, 46.44], [-1.92, 4.63, 46.1], [-5.78, 1.75, 45.7], [-3.86, 4.86, 45.54], [-7.71, 4.86, 45.55], [-1.92, 2.44, 45.45], [-5.79, 5.05, 45.0], [-0.45, 1.0, 44.51], [-3.4, 1.01, 44.51], [-0.42, 3.73, 43.96], [-3.42, 3.77, 43.95], [-5.78, 2.29, 43.5], [-1.92, 5.19, 43.03], [-3.86, 2.1, 42.93], [-7.72, 2.1, 42.93], [-5.79, 4.48, 42.83], [-1.94, 1.91, 42.36], [-7.29, 0.47, 41.91], [-4.29, 0.44, 41.91], [-7.29, 3.2, 41.33], [-4.29, 3.17, 41.32], [-1.94, 4.64, 40.87], [-5.79, 1.75, 40.4], [-3.86, 4.83, 40.3], [-7.72, 4.84, 40.3], [-1.92, 2.45, 40.2], [-5.78, 5.02, 39.73], [-0.42, 1.0, 39.28], [-3.42, 1.04, 39.28], [-0.42, 3.73, 38.7], [-3.42, 3.77, 38.69], [-5.78, 2.29, 38.24], [-1.92, 5.19, 37.77], [-3.86, 2.1, 37.67], [-7.72, 2.1, 37.67], [-5.79, 4.48, 37.57], [-1.94, 1.91, 37.1], [-7.29, 0.47, 36.65], [-4.29, 0.44, 36.66], [-7.29, 3.2, 36.07], [-4.29, 3.17, 36.06], [-1.94, 4.64, 35.61], [-5.79, 1.75, 35.14], [-3.86, 4.83, 35.04], [-7.72, 4.84, 35.04], [-1.92, 2.45, 34.94], [-5.78, 5.02, 34.47], [-0.42, 1.0, 34.02], [-3.42, 1.04, 34.03], [-0.42, 3.73, 33.44], [-3.42, 3.77, 33.43], [-5.78, 2.29, 32.98], [-1.92, 5.19, 32.51], [-3.86, 2.1, 32.41], [-7.72, 2.1, 32.41], [-5.79, 4.48, 32.32], [-1.94, 1.91, 31.84], [-7.31, 0.43, 31.44], [-4.28, 0.43, 31.43], [-7.29, 3.19, 30.81], [-4.29, 3.19, 30.81], [-1.93, 4.63, 30.28], [-5.79, 1.76, 29.88], [-3.86, 4.84, 29.81], [-7.72, 4.84, 29.81], [-1.93, 2.43, 29.64], [-5.79, 5.02, 29.32], [-0.24, 1.11, 28.9], [-3.62, 1.11, 28.9], [-0.32, 3.88, 28.06], [-3.54, 3.88, 28.06], [-5.79, 2.39, 27.66], [-1.93, 5.16, 27.1], [-3.85, 2.1, 27.23], [-7.73, 2.1, 27.23], [-5.79, 4.69, 27.16], [-1.93, 1.93, 27.11], [-7.5, 0.5, 26.16], [-4.08, 0.5, 26.15]], "largest_force_eV_per_A": 0.034}, "run_times": ["structure search with the learned potential PET-MAD and D3 (130 atoms): 370 s on 16 vCPUs (AMD EPYC).", "r²SCAN+rVV10 potentials and edges of a bulk crystal in our DFT code, 2 runs (2 to 20 atoms): 12 to 20 s each on 16 vCPUs (AMD EPYC, Intel Xeon).", "HSE06 band edges of a bulk crystal in our DFT code, 2 runs (2 to 20 atoms): 4 to 21 s each on 16 vCPUs (AMD EPYC).", "r²SCAN+rVV10 relaxation of a slab in our DFT code, 3 runs (40 to 130 atoms): 35 to 416 s each on 16 vCPUs (AMD EPYC, Intel Xeon).", "r²SCAN+rVV10 single point of a slab in our DFT code, 3 runs (40 to 130 atoms): 21 to 271 s each on 16 vCPUs (AMD EPYC, Intel Xeon)."]}